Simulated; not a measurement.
{"series": "The size of an interstitial Ir in crystals with a gap, at the charge -1", "what_changes": "the host", "about": "These values are gathered from the members' own records, and the series may have further members that aren't given here. A pair of members is compared in the methods that have both. The methods disagree on it if two put it in opposite orders, each by more than any stated margin, and it's otherwise too close to tell if one is within that margin. Signs are counted likewise. A percentage is null where the mean size is within the margin. Agreement between methods doesn't show that they're right.", "quantities": [{"quantity": "the relaxation volume with the Fermi level tied to the valence band's edge, in Å³", "methods_and_checks": ["Plane-wave PAW DFT, from supercells' stresses, with each method on its own lattice. Against measurements, and as a share of their mean size, HSE06 missed the volumes of 12 dopants in Si, Ge, GaAs and diamond by 20% on average, the pressure shifts of 16 levels in Si, Ge, GaAs and InP by 19%, and the traceless dipoles of 6 defects in Si and diamond by 26%, with every clear sign right. Most of those levels' shifts are largely the band's own. No other host was checked, and so no oxide or nitride."], "members": [{"member": "4H-SiC", "HSE06": 19.9, "DD-r²SCAN": 20.2, "r²SCAN": 20.6}, {"member": "monoclinic HfO2", "HSE06": 10.3, "DD-r²SCAN": 11.4, "r²SCAN": 11.6}, {"member": "silicon", "HSE06": 8.1, "DD-r²SCAN": 8.2, "r²SCAN": 8.1}, {"member": "zinc-blende GaAs", "HSE06": 17.0, "DD-r²SCAN": 17.7, "r²SCAN": 18.3}, {"member": "β-Si3N4", "HSE06": 4.6, "DD-r²SCAN": 4.7, "r²SCAN": 5.2}], "agreement": {"margin": 0.7, "all methods": {"on_each_member's_sign": {"agree": 5, "disagree": 0}, "on_each_pair's_order": {"agree": 10, "disagree": 0}}, "DD-r²SCAN against HSE06": {"on_each_member's_sign": {"agree": 5, "disagree": 0}, "on_each_pair's_order": {"agree": 10, "disagree": 0}, "mean_difference": 0.46, "mean_absolute_difference_as_percent_of_the_mean_size": 3.8, "mean_absolute_difference_in_changes_between_members_as_percent_of_their_mean_size": 6.6}, "r²SCAN against HSE06": {"on_each_member's_sign": {"agree": 5, "disagree": 0}, "on_each_pair's_order": {"agree": 10, "disagree": 0}, "mean_difference": 0.78, "mean_absolute_difference_as_percent_of_the_mean_size": 6.5, "mean_absolute_difference_in_changes_between_members_as_percent_of_their_mean_size": 8.4}}}]}